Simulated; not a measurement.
{"series": "Wet etching by F⁻, with 3 further water molecules: Si–GeH₃, with OH or F on the centre", "what_changes": "the number of F groups on the centre", "about": "These values are gathered from the members' own records, and the series may have further members that aren't given here. A pair of members is compared in the methods that have both. The methods disagree on it if two put it in opposite orders, each by more than any stated margin, and it's otherwise too close to tell if one is within that margin. Signs are counted likewise. A percentage is null where the mean size is within the margin. Agreement between methods doesn't show that they're right.", "quantities": [{"quantity": "the free-energy barrier at 25 °C, in kJ/mol, as the largest rise from the separate reactants, their complex or an intermediate", "methods_and_checks": ["Each cluster is a free molecule, whose name gives the bond that breaks after a dash, or as atoms 1 and 2 of its SMILES, and one step's rate isn't a film's etch rate. The functionals' values are def2-TZVPD single points by PySCF 2.15.1, in SMD water unless another continuum is named, on B3LYP-D4's structures, which a learned potential proposed, and with B3LYP-D4's vibrations. Any CCSD(T) is Psi4 1.11's DLPNO, with MP2's correction to the basis limit and ωB97M-V's solvation. The separate reactants are the cluster alone, and the etchant with its waters, each at 1 mol/L but for water, which is pure. Every method's barrier is along the path whose top is the lowest found by ωB97M-V, though it may start from a minimum beside that path, and every method's highest free energy is on that same path, which needn't be the lowest by the other methods. These calculations missed their check against measurements. ωB97M-V's barriers are 13 kJ/mol (17%) off on average for molecules in water, and order 49 of 53 clearly different pairs rightly, but its differences are about as far off as the measured ones are large. Against films' etch rates it's 27 kJ/mol (30%) off for Si, Ge and their compounds, and 44 (54%) too low for metals' oxides. It orders only 24 of 35 clear pairs of films rightly, and wrongly makes nitride faster than silica in dilute HF, and Ge slower than Si in H₂O₂."], "members": [{"member": "Si(OH)₃–GeH₃", "note": "Associative.", "ωB97M-V": 33.0, "PBE0-D3(BJ)": 41.1, "r²SCAN-D4": 30.6, "LC-ωPBE-D3(BJ)": 54.4, "ωB97M-V in C-PCM": 31.2}, {"member": "Si(OH)₂F–GeH₃", "note": "Associative.", "ωB97M-V": 30.8, "PBE0-D3(BJ)": 36.7, "r²SCAN-D4": 27.8, "LC-ωPBE-D3(BJ)": 59.8, "ωB97M-V in C-PCM": 24.2}, {"member": "Si(OH)F₂–GeH₃", "note": "Associative.", "ωB97M-V": 50.5, "PBE0-D3(BJ)": 50.6, "r²SCAN-D4": 47.1, "LC-ωPBE-D3(BJ)": 75.2, "CCSD(T)": 47.2, "ωB97M-V in C-PCM": 45.8}, {"member": "SiF₃–GeH₃", "note": "Associative.", "ωB97M-V": 51.3, "PBE0-D3(BJ)": 55.7, "r²SCAN-D4": 43.9, "LC-ωPBE-D3(BJ)": 74.2, "CCSD(T)": 51.5, "ωB97M-V in C-PCM": 52.5}], "agreement": {"margin": 4.0, "all methods": {"on_each_member's_sign": {"agree": 4, "disagree": 0}, "on_each_pair's_order": {"agree": 4, "disagree": 1, "too_close_to_tell": 1}}, "PBE0-D3(BJ) against ωB97M-V": {"on_each_member's_sign": {"agree": 4, "disagree": 0}, "on_each_pair's_order": {"agree": 4, "disagree": 0, "too_close_to_tell": 2}, "mean_difference": 4.63, "mean_absolute_difference_as_percent_of_the_mean_size": 11.2, "mean_absolute_difference_in_changes_between_members_as_percent_of_their_mean_size": 32.3}, "r²SCAN-D4 against ωB97M-V": {"on_each_member's_sign": {"agree": 4, "disagree": 0}, "on_each_pair's_order": {"agree": 4, "disagree": 0, "too_close_to_tell": 2}, "mean_difference": -4.05, "mean_absolute_difference_as_percent_of_the_mean_size": 9.8, "mean_absolute_difference_in_changes_between_members_as_percent_of_their_mean_size": 19.5}, "LC-ωPBE-D3(BJ) against ωB97M-V": {"on_each_member's_sign": {"agree": 4, "disagree": 0}, "on_each_pair's_order": {"agree": 4, "disagree": 0, "too_close_to_tell": 2}, "mean_difference": 24.5, "mean_absolute_difference_as_percent_of_the_mean_size": 59.2, "mean_absolute_difference_in_changes_between_members_as_percent_of_their_mean_size": 31.1}, "ωB97M-V in C-PCM against ωB97M-V": {"on_each_member's_sign": {"agree": 4, "disagree": 0}, "on_each_pair's_order": {"agree": 4, "disagree": 0, "too_close_to_tell": 2}, "mean_difference": -2.98, "mean_absolute_difference_as_percent_of_the_mean_size": 8.6, "mean_absolute_difference_in_changes_between_members_as_percent_of_their_mean_size": 33.3}, "CCSD(T) against ωB97M-V": {"on_each_member's_sign": {"agree": 2, "disagree": 0}, "on_each_pair's_order": {"agree": 0, "disagree": 0, "too_close_to_tell": 1}, "mean_difference": -1.55, "mean_absolute_difference_as_percent_of_the_mean_size": 3.4, "mean_absolute_difference_in_changes_between_members_as_percent_of_their_mean_size": null}}}, {"quantity": "the path's highest free energy above the separate reactants at 25 °C, in kJ/mol", "methods_and_checks": ["Each cluster is a free molecule, whose name gives the bond that breaks after a dash, or as atoms 1 and 2 of its SMILES, and one step's rate isn't a film's etch rate. The functionals' values are def2-TZVPD single points by PySCF 2.15.1, in SMD water unless another continuum is named, on B3LYP-D4's structures, which a learned potential proposed, and with B3LYP-D4's vibrations. Any CCSD(T) is Psi4 1.11's DLPNO, with MP2's correction to the basis limit and ωB97M-V's solvation. The separate reactants are the cluster alone, and the etchant with its waters, each at 1 mol/L but for water, which is pure. Every method's barrier is along the path whose top is the lowest found by ωB97M-V, though it may start from a minimum beside that path, and every method's highest free energy is on that same path, which needn't be the lowest by the other methods. These calculations missed their check against measurements. ωB97M-V's barriers are 13 kJ/mol (17%) off on average for molecules in water, and order 49 of 53 clearly different pairs rightly, but its differences are about as far off as the measured ones are large. Against films' etch rates it's 27 kJ/mol (30%) off for Si, Ge and their compounds, and 44 (54%) too low for metals' oxides. It orders only 24 of 35 clear pairs of films rightly, and wrongly makes nitride faster than silica in dilute HF, and Ge slower than Si in H₂O₂."], "members": [{"member": "Si(OH)₃–GeH₃", "ωB97M-V": 33.0, "PBE0-D3(BJ)": 41.1, "r²SCAN-D4": 30.6, "LC-ωPBE-D3(BJ)": 54.4, "ωB97M-V in C-PCM": 31.2}, {"member": "Si(OH)₂F–GeH₃", "ωB97M-V": 30.8, "PBE0-D3(BJ)": 36.7, "r²SCAN-D4": 27.8, "LC-ωPBE-D3(BJ)": 59.8, "ωB97M-V in C-PCM": 17.7}, {"member": "Si(OH)F₂–GeH₃", "ωB97M-V": 39.1, "PBE0-D3(BJ)": 44.3, "r²SCAN-D4": 33.3, "LC-ωPBE-D3(BJ)": 70.9, "CCSD(T)": 39.7, "ωB97M-V in C-PCM": 27.9}, {"member": "SiF₃–GeH₃", "ωB97M-V": 30.7, "PBE0-D3(BJ)": 38.2, "r²SCAN-D4": 28.5, "LC-ωPBE-D3(BJ)": 58.0, "CCSD(T)": 33.4, "ωB97M-V in C-PCM": 35.4}], "agreement": {"margin": 4.0, "all methods": {"on_each_member's_sign": {"agree": 4, "disagree": 0}, "on_each_pair's_order": {"agree": 1, "disagree": 2, "too_close_to_tell": 3}}, "PBE0-D3(BJ) against ωB97M-V": {"on_each_member's_sign": {"agree": 4, "disagree": 0}, "on_each_pair's_order": {"agree": 2, "disagree": 0, "too_close_to_tell": 4}, "mean_difference": 6.68, "mean_absolute_difference_as_percent_of_the_mean_size": 20.0, "mean_absolute_difference_in_changes_between_members_as_percent_of_their_mean_size": 37.6}, "r²SCAN-D4 against ωB97M-V": {"on_each_member's_sign": {"agree": 4, "disagree": 0}, "on_each_pair's_order": {"agree": 2, "disagree": 0, "too_close_to_tell": 4}, "mean_difference": -3.35, "mean_absolute_difference_as_percent_of_the_mean_size": 10.0, "mean_absolute_difference_in_changes_between_members_as_percent_of_their_mean_size": 41.6}, "LC-ωPBE-D3(BJ) against ωB97M-V": {"on_each_member's_sign": {"agree": 4, "disagree": 0}, "on_each_pair's_order": {"agree": 3, "disagree": 0, "too_close_to_tell": 3}, "mean_difference": 27.4, "mean_absolute_difference_as_percent_of_the_mean_size": 82.0, "mean_absolute_difference_in_changes_between_members_as_percent_of_their_mean_size": 120.1}, "ωB97M-V in C-PCM against ωB97M-V": {"on_each_member's_sign": {"agree": 4, "disagree": 0}, "on_each_pair's_order": {"agree": 1, "disagree": 1, "too_close_to_tell": 4}, "mean_difference": -5.35, "mean_absolute_difference_as_percent_of_the_mean_size": 23.1, "mean_absolute_difference_in_changes_between_members_as_percent_of_their_mean_size": 229.2}, "CCSD(T) against ωB97M-V": {"on_each_member's_sign": {"agree": 2, "disagree": 0}, "on_each_pair's_order": {"agree": 1, "disagree": 0}, "mean_difference": 1.65, "mean_absolute_difference_as_percent_of_the_mean_size": 4.7, "mean_absolute_difference_in_changes_between_members_as_percent_of_their_mean_size": 25.0}}}]}